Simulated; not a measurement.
{"series": "Pairs of Sb on a site of Si with a defect on a site of Si in silicon, at the charge 0", "what_changes": "the partner", "about": "These values are gathered from the members' own records, and the series may have further members that aren't given here. A pair of members is compared in the methods that have both. The methods disagree on it if two put it in opposite orders, each by more than any stated margin, and it's otherwise too close to tell if one is within that margin. Signs are counted likewise. A percentage is null where the mean size is within the margin. Agreement between methods doesn't show that they're right.", "quantities": [{"quantity": "the relaxation volume, in Å³", "methods_and_checks": ["Plane-wave PAW DFT, from supercells' stresses, with each method on its own lattice. Against measurements, and as a share of their mean size, HSE06 missed the volumes of 12 dopants in Si, Ge, GaAs and diamond by 20% on average, the pressure shifts of 16 levels in Si, Ge, GaAs and InP by 19%, and the traceless dipoles of 6 defects in Si and diamond by 26%, with every clear sign right. Most of those levels' shifts are largely the band's own. No other host was checked, and so no oxide or nitride."], "members": [{"member": "Al on a site of Si", "HSE06": 16.2, "DD-r²SCAN": 16.3, "r²SCAN": 16.5}, {"member": "Au on a site of Si", "HSE06": 14.1, "DD-r²SCAN": 14.2, "r²SCAN": 14.5}, {"member": "B on a site of Si", "HSE06": -6.0, "DD-r²SCAN": -5.6, "r²SCAN": -5.5}, {"member": "Ga on a site of Si", "HSE06": 14.5, "DD-r²SCAN": 14.1, "r²SCAN": 14.2}, {"member": "In on a site of Si", "HSE06": 22.6, "DD-r²SCAN": 22.6, "r²SCAN": 22.8}, {"member": "N on a site of Si", "HSE06": -11.7, "DD-r²SCAN": -11.1, "r²SCAN": -11.0}, {"member": "Pt on a site of Si", "HSE06": 10.3, "DD-r²SCAN": 10.5, "r²SCAN": 10.8}, {"member": "S on a site of Si", "HSE06": 9.2, "DD-r²SCAN": 9.9, "r²SCAN": 9.9}, {"member": "Se on a site of Si", "HSE06": 14.5, "DD-r²SCAN": 15.2, "r²SCAN": 15.3}, {"member": "Te on a site of Si", "HSE06": 21.6, "DD-r²SCAN": 22.4, "r²SCAN": 22.5}, {"member": "Zn on a site of Si", "HSE06": 13.9, "DD-r²SCAN": 13.1, "r²SCAN": 12.9}, {"member": "a vacancy of Si", "HSE06": -8.6, "DD-r²SCAN": -6.9, "r²SCAN": -6.5}], "agreement": {"margin": 0.7, "all methods": {"on_each_member's_sign": {"agree": 12, "disagree": 0}, "on_each_pair's_order": {"agree": 58, "disagree": 0, "too_close_to_tell": 8}}, "DD-r²SCAN against HSE06": {"on_each_member's_sign": {"agree": 12, "disagree": 0}, "on_each_pair's_order": {"agree": 58, "disagree": 0, "too_close_to_tell": 8}, "mean_difference": 0.342, "mean_absolute_difference_as_percent_of_the_mean_size": 4.0, "mean_absolute_difference_in_changes_between_members_as_percent_of_their_mean_size": 5.7}, "r²SCAN against HSE06": {"on_each_member's_sign": {"agree": 12, "disagree": 0}, "on_each_pair's_order": {"agree": 59, "disagree": 0, "too_close_to_tell": 7}, "mean_difference": 0.483, "mean_absolute_difference_as_percent_of_the_mean_size": 5.1, "mean_absolute_difference_in_changes_between_members_as_percent_of_their_mean_size": 6.2}}}]}